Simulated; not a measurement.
{"formula": "SrTi2O5", "space_group": "C2", "property": "effective masses", "method": {"name": "r²SCAN without spin–orbit coupling or phonons, as the bare bands' conductivity masses, averaged over each edge's carriers at 300 K", "program": "The DFT code and BoltzTraP2 26.3.1"}, "notes": ["A carrier's mass is the harmonic mean over directions.", "The distance to the next band is the least at one k-point, among the states within 0.1 eV of the edge.", "Values are capped at 50 mₑ. A heavier mass is only rough, and the interpolation's noise can make it far too light.", "Coordinates of k are in the reciprocal axes of the conventional cell.", "The remaining notes are on the crystal's structure and ground state.", "The gap in r²SCAN is typically 20 to 30% too narrow, by our tests."], "caution": "Some of these results are doubtful; see the notes after them.", "structure": {"cell": {"a": 16.694, "b": 3.867, "c": 9.292, "beta": 102.14}, "sites": [["Sr", "2a", 0, 0, 0], ["Sr", "4c", 0.1409, 0.0014, 0.5013], ["Ti", "4c", 0.0384, 0.5237, 0.7088], ["Ti", "4c", 0.162, 0.4955, 0.1957], ["Ti", "4c", 0.2068, 0.4926, 0.8715], ["O", "2b", 0, 0.4898, 0.5], ["O", "4c", 0.0356, 0.9899, 0.7093], ["O", "4c", 0.0512, 0.4913, 0.1911], ["O", "4c", 0.1095, 0.4956, 0.929], ["O", "4c", 0.154, 0.4966, 0.6804], ["O", "4c", 0.1725, 0.9949, 0.1638], ["O", "4c", 0.202, 0.498, 0.3851], ["O", "4c", 0.2356, 0.9942, 0.8964]], "relaxed_in": "r²SCAN", "starting_structure": "a guess, made by putting other elements into another crystal's structure, and relaxing or resizing it with learned potentials"}, "values": {"electron_mass_mₑ": 1.1, "electron_masses_by_direction_mₑ": {"along b": 0.67, "at 4° from the normal to the bc plane": 1.2, "at 4° from c": 2.6}, "electron_density_of_states_mass_mₑ": 1.2, "effective_density_of_conduction_states_at_300_K_per_cm3": 3.3e+19, "conduction_bottom_at": "zone-boundary point k = (1, 0, −0.5)", "distance_to_the_next_conduction_band_eV": 0.16, "hole_mass_mₑ": 4.8, "hole_masses_by_direction_mₑ": {"along b": 1.8, "along c": 13, "normal to the bc plane": "over 50"}, "hole_density_of_states_mass_mₑ": 6.8, "effective_density_of_valence_states_at_300_K_per_cm3": 4.4e+20, "valence_top_at": "zone-boundary point k = (0.5, 0.5, −0.5)", "distance_to_the_next_valence_band_eV": 0.42}, "ground_state": {"method": "r²SCAN", "program": "dft", "energy_above_hull_meV_per_atom": 11, "magnetic_order": "none"}, "notes_on_the_results": {"notes": ["Holes, whose edge lies at the zone-boundary point k = (0.5, 0.5, −0.5): 1.81 mₑ along b, 13.0 along c and 990 normal to the bc plane, with a harmonic mean of 4.75. Their density-of-states mass, with all bands and valleys, is 6.77 mₑ. At the edge's own wavevector, the next band lies 0.47 eV lower. Among the states within 0.1 eV of the edge, that vertical distance falls to about 0.42 eV."], "on_the_method": {"known_error": "We have no test on bands as narrow as its holes', whose masses depend strongly on the functional, and whose real carriers often hop as small polarons, while in our tests the electrons' masses of 12 semiconductors were 8% off HSE06's."}}, "run_times": {"this_property": ["r²SCAN single point with band energies, 5 runs (24 atoms, 36 k-points): from 16 s (bands at 60 k-points) to 70 s (bands at 320 k-points) on 16 vCPUs (AMD EPYC), summing to 3.9 min.", "BoltzTraP2, band interpolation and Boltzmann transport (24 atoms, 4 bands, 477 irreducible k-points): 7 s on 4 vCPUs (AMD EPYC).", "Together these used 63 vCPU-minutes."]}}